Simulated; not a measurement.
{"series": "Single impacts of F at 25 eV on Si(100)-(2×1), with one F on each dimer atom, along the normal", "what_changes": "the aim", "about": "These values are gathered from the members' own records, and the series may have further members that aren't given here. A pair of members is compared in the methods that have both. The methods disagree on it if two put it in opposite orders, each by more than any stated margin, and it's otherwise too close to tell if one is within that margin. Signs are counted likewise. A percentage is null where the mean size is within the margin. Agreement between methods doesn't show that they're right.", "quantities": [{"quantity": "the share of its energy that the projectile takes away, in %", "methods_and_checks": ["Each value is from one trajectory of a neutral atom into a slab at rest, by Born–Oppenheimer dynamics in VASP in the functional that is named. It hasn't been checked against measurements. The periodic cells are small, which can change what leaves and the damage. Such cells were tested against much larger ones with Ar, on a learned potential. Where either cell lost an atom off its top, both lost as many in about 70%. The counts of broken bonds differed by 28% of their mean. Bonds are judged by distance."], "members": [{"member": "a point 0.1 Å from the highest Si atom", "note": "In r²SCAN: The F stays, and once relaxed lies 0.9 Å above the host's top, bonded to 1 Si (1.61 Å). Nothing leaves within 468 fs. Once relaxed, atoms of the slab that have moved by over 1 Å: 1 Si and 1 F (the deepest began level with the host's top). The furthest move is 1.31 Å. Bonds between its remaining atoms that are broken: 1 Si–Si. New ones: none.", "r²SCAN": 0.0}, {"member": "point 1 of an evenly scattered sequence", "note": "In r²SCAN: The F hasn't left by the end, when it's 3.1 Å beneath the host's top, with 0.0 eV of kinetic energy. Knocked out through the back: Si. The impact reaches the slab's back, so the slab wasn't relaxed. Its own record lists a doubt.", "r²SCAN": 0.0}]}, {"quantity": "the projectile's greatest depth beneath the host's highest atom, in Å", "methods_and_checks": ["Each value is from one trajectory of a neutral atom into a slab at rest, by Born–Oppenheimer dynamics in VASP in the functional that is named. It hasn't been checked against measurements."], "members": [{"member": "a point 0.1 Å from the highest Si atom", "r²SCAN": -0.01}, {"member": "point 1 of an evenly scattered sequence", "note": "Its own record lists a doubt.", "r²SCAN": 3.64}]}, {"quantity": "the greatest kinetic energy of any of the slab's atoms, in eV", "methods_and_checks": ["Each value is from one trajectory of a neutral atom into a slab at rest, by Born–Oppenheimer dynamics in VASP in the functional that is named. It hasn't been checked against measurements."], "members": [{"member": "a point 0.1 Å from the highest Si atom", "r²SCAN": 14.39}, {"member": "point 1 of an evenly scattered sequence", "note": "Its own record lists a doubt.", "r²SCAN": 21.93}]}, {"quantity": "the potential energy at the step with the greatest force on the projectile, in eV", "methods_and_checks": ["Single points in VASP on structures from one r²SCAN trajectory for each member, counted from the slab at rest and the projectile far away. All the methods share those structures, and what an impact leaves is partly chance, so their agreement doesn't make a jump between members a trend. No such energy has been checked against a measurement."], "members": [{"member": "a point 0.1 Å from the highest Si atom", "r²SCAN": 7.18, "r²SCAN+rVV10": 7.1, "PBEsol": 6.29, "RPBE": 7.32}, {"member": "point 1 of an evenly scattered sequence", "note": "Its own record lists a doubt.", "r²SCAN": 11.68, "r²SCAN+rVV10": 11.58, "PBEsol": 11.04, "RPBE": 12.39}], "agreement": {"margin": 0.2, "all methods": {"on_each_member's_sign": {"agree": 2, "disagree": 0}, "on_each_pair's_order": {"agree": 1, "disagree": 0}}, "r²SCAN+rVV10 against r²SCAN": {"on_each_member's_sign": {"agree": 2, "disagree": 0}, "on_each_pair's_order": {"agree": 1, "disagree": 0}, "mean_difference": -0.09, "mean_absolute_difference_as_percent_of_the_mean_size": 1.0, "mean_absolute_difference_in_changes_between_members_as_percent_of_their_mean_size": 0.4}, "PBEsol against r²SCAN": {"on_each_member's_sign": {"agree": 2, "disagree": 0}, "on_each_pair's_order": {"agree": 1, "disagree": 0}, "mean_difference": -0.765, "mean_absolute_difference_as_percent_of_the_mean_size": 8.1, "mean_absolute_difference_in_changes_between_members_as_percent_of_their_mean_size": 5.6}, "RPBE against r²SCAN": {"on_each_member's_sign": {"agree": 2, "disagree": 0}, "on_each_pair's_order": {"agree": 1, "disagree": 0}, "mean_difference": 0.425, "mean_absolute_difference_as_percent_of_the_mean_size": 4.5, "mean_absolute_difference_in_changes_between_members_as_percent_of_their_mean_size": 12.7}}}]}